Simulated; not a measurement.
{"formula": "CuAsTe2", "space_group": "Pnma", "property": "orbital make-up of the electronic states", "method": {"name": "r²SCAN+rVV10, with Löwdin's projections of the states", "program": "our DFT code", "known_error": "In our tests on 61 crystals, our DFT code and VASP agreed within 0.05 eV on a centre and 1 point on a share nine times in ten, but another choice of orbitals often changes a share by 10 to 60% of itself, and typically moves a centre by 0.1 eV, or by 0.3 for an early metal's d and 0.7 for a metal's p."}, "notes": ["Our DFT code projects the states on free atoms' orbitals, made orthogonal by Löwdin's method, and our own script averages over energy, so counts and shares are approximate.", "A shell's centre is the mean energy of the middle 80% of its filled states, over all its element's atoms, and its marks are the means around their 10% and 90% points. Its count includes its share of the bonds, so a formally empty shell has one too.", "Energies are from the valence-band top, and states are counted down to −12 eV, or −17 for As 4s, As 4p, Te 5s and Te 5p. A shell may have gaps between its marks, so its centre is a mean and needn't be a level. Weight in a distant band can pull a mark far out, and the centre too.", "The shares of the highest filled and the lowest empty state are means over any states that are degenerate with them. Those within 0.3 eV can differ, since a flatter band nearby can outweigh that state.", "The rest of the states lies in shells that aren't named, such as most elements' outer s, or in no orbital, as between the atoms. Most metals' empty p shells aren't projected on, so their neighbours' counts and shares take in part of that weight.", "These states are calculated without spin–orbit coupling, which would split Te 5p.", "The remaining notes are on the crystal's structure and ground state.", "r²SCAN+rVV10 puts Cu's and Ag's filled d levels too high, so such a compound's gap is typically 0.6 to 1.1 eV too narrow, and can close."], "caution": "The crystal's structure or ground state is in some doubt; see the notes after the results.", "structure": {"cell": {"a": 6.639, "b": 4.127, "c": 15.531}, "sites": [["As", "4c", 0.2468, 0.25, 0.0653], ["Cu", "4c", 0.2441, 0.25, 0.8283], ["Te", "4c", 0.1384, 0.25, 0.4083], ["Te", "4c", 0.3631, 0.25, 0.6727]], "relaxed_in": "r²SCAN+rVV10", "starting_structure": "a guess, made by putting other elements into a structure that a learned potential had relaxed, and scaling its cell"}, "values": {"filled_shells": {"As 4s": {"electrons_per_atom": 1.9, "centre_eV": -11.0, "lower_mark_eV": -13.7, "upper_mark_eV": -4.4}, "As 4p": {"electrons_per_atom": 3.1, "centre_eV": -3.93, "lower_mark_eV": -8.7, "upper_mark_eV": -1.4}, "Cu 3d": {"electrons_per_atom": 9.8, "centre_eV": -2.64, "lower_mark_eV": -3.8, "upper_mark_eV": -1.4}, "Te 5s": {"electrons_per_atom": 1.8, "centre_eV": -11.62, "lower_mark_eV": -13.5, "upper_mark_eV": -7.2}, "Te 5p": {"electrons_per_atom": 4.3, "centre_eV": -3.28, "lower_mark_eV": -6.1, "upper_mark_eV": -0.8}}, "shares_within_0.3_eV_of_the_valence_band_top_percent": {"Te 5p": 63, "Cu 3d": 22, "As 4p": 7, "As 4s": 3, "Te 5s": 1, "the rest": 4}, "shares_within_0.3_eV_of_the_conduction_band_bottom_percent": {"As 4p": 46, "Te 5p": 38, "Te 5s": 7, "Cu 3d": 2, "As 4s": 1, "the rest": 6}, "shares_of_the_highest_filled_state_percent": {"Te 5p": 69, "Cu 3d": 25, "As 4p": 3, "the rest": 3}, "shares_of_the_lowest_empty_state_percent": {"As 4p": 57, "Te 5p": 28, "Te 5s": 9, "the rest": 5}}, "ground_state": {"method": "r²SCAN+rVV10", "program": "our DFT code", "energy_above_hull_meV_per_atom": 39, "magnetic_order": "none"}, "notes_on_the_results": {"notes": ["The remaining notes are on the crystal's structure and ground state.", "The ground state's band edges weren't searched for again with spin–orbit coupling, so its gap with that may be too wide."]}, "run_times": {"this_property": ["Our DFT code, r²SCAN+rVV10 single point with density of states (16 atoms, 105 k-points, 504-point k-mesh for the density of states): 59 s on 16 vCPUs (AMD EPYC)."]}}